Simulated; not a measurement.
{"series": "Adsorption of water and the alcohols, ROH, on fluorinated α-Al₂O₃(0001), with 15.3 bridging F per nm², beyond DFT", "what_changes": "the group R", "about": "These values are gathered from the members' own records, and the series may have further members that aren't given here. A pair of members is compared in the methods that have both. The methods disagree on it if two put it in opposite orders, each by more than any stated margin, and it's otherwise too close to tell if one is within that margin. Signs are counted likewise. A percentage is null where the mean size is within the margin. Agreement between methods doesn't show that they're right.", "quantities": [{"quantity": "adsorption energy, in eV", "methods_and_checks": ["Plane-wave PAW DFT, with one adsorbate in a periodic slab's cell. A learned potential proposed the poses, r²SCAN+rVV10 relaxed the best, and the other functionals took its lowest structure, which they relaxed again on metals and left as it was elsewhere, so another form may be lower in them. Each value is for the lowest structure found in which the adsorbate stays whole, counted from the clean slab and the free adsorbate, and is negative for binding. A member that reacted in every start, or in effect in its lowest structure, is missing. Reactions weren't searched for and no barrier was calculated, so a member with no remark on a lower product may be only metastable too. Members can also differ in their cell, as each one's coverage shows, and unlike surfaces in their slab's thickness and in how fully they're ended. The methods beyond DFT are single points on r²SCAN+rVV10's structures. The RPA takes the whole slab and PBEsol's orbitals, and rSE adds renormalised single excitations. A CCSD(T)-corrected value is RPA+rSE's on the slab, or failing that r²SCAN+rVV10's, plus CCSD(T)'s difference from it on a capped cluster."], "members": [{"member": "H2O", "note": "0.7 per nm²; no bond to the surface; in r²SCAN+rVV10 its class is unchecked against measurements; in RPA+rSE its class is unchecked against measurements", "RPA+rSE": -0.13, "RPA": -0.09, "r²SCAN+rVV10": -0.16, "rev-vdW-DF2": -0.12, "RPBE-D3": -0.11, "HSE06-D3": -0.13, "ωB97M-V": -0.15}, {"member": "MeOH", "note": "0.7 per nm²; no bond to the surface; in r²SCAN+rVV10 its class is unchecked against measurements; in RPA+rSE its class is unchecked against measurements", "RPA+rSE": -0.22, "RPA": -0.16, "r²SCAN+rVV10": -0.25, "rev-vdW-DF2": -0.19, "RPBE-D3": -0.19, "HSE06-D3": -0.23, "ωB97M-V": -0.25}, {"member": "EtOH", "note": "0.7 per nm²; no bond to the surface; in r²SCAN+rVV10 its class is unchecked against measurements; in RPA+rSE its class is unchecked against measurements", "RPA+rSE": -0.25, "RPA": -0.18, "r²SCAN+rVV10": -0.29, "rev-vdW-DF2": -0.23, "RPBE-D3": -0.25, "HSE06-D3": -0.29, "ωB97M-V": -0.29}], "agreement": {"margin": 0.05, "all methods": {"on_each_member's_sign": {"agree": 3, "disagree": 0}, "on_each_pair's_order": {"agree": 2, "disagree": 0, "too_close_to_tell": 1}}, "RPA against RPA+rSE": {"on_each_member's_sign": {"agree": 3, "disagree": 0}, "on_each_pair's_order": {"agree": 2, "disagree": 0, "too_close_to_tell": 1}, "mean_difference": 0.0567, "mean_absolute_difference_as_percent_of_the_mean_size": 28.3, "mean_absolute_difference_in_changes_between_members_as_percent_of_their_mean_size": 25.0}, "r²SCAN+rVV10 against RPA+rSE": {"on_each_member's_sign": {"agree": 3, "disagree": 0}, "on_each_pair's_order": {"agree": 2, "disagree": 0, "too_close_to_tell": 1}, "mean_difference": -0.0333, "mean_absolute_difference_as_percent_of_the_mean_size": 16.7, "mean_absolute_difference_in_changes_between_members_as_percent_of_their_mean_size": 8.3}, "rev-vdW-DF2 against RPA+rSE": {"on_each_member's_sign": {"agree": 3, "disagree": 0}, "on_each_pair's_order": {"agree": 2, "disagree": 0, "too_close_to_tell": 1}, "mean_difference": 0.02, "mean_absolute_difference_as_percent_of_the_mean_size": 10.0, "mean_absolute_difference_in_changes_between_members_as_percent_of_their_mean_size": 16.7}, "RPBE-D3 against RPA+rSE": {"on_each_member's_sign": {"agree": 3, "disagree": 0}, "on_each_pair's_order": {"agree": 2, "disagree": 0, "too_close_to_tell": 1}, "mean_difference": 0.0167, "mean_absolute_difference_as_percent_of_the_mean_size": 8.3, "mean_absolute_difference_in_changes_between_members_as_percent_of_their_mean_size": 25.0}, "HSE06-D3 against RPA+rSE": {"on_each_member's_sign": {"agree": 3, "disagree": 0}, "on_each_pair's_order": {"agree": 2, "disagree": 0, "too_close_to_tell": 1}, "mean_difference": -0.0167, "mean_absolute_difference_as_percent_of_the_mean_size": 8.3, "mean_absolute_difference_in_changes_between_members_as_percent_of_their_mean_size": 33.3}, "ωB97M-V against RPA+rSE": {"on_each_member's_sign": {"agree": 3, "disagree": 0}, "on_each_pair's_order": {"agree": 2, "disagree": 0, "too_close_to_tell": 1}, "mean_difference": -0.03, "mean_absolute_difference_as_percent_of_the_mean_size": 15.0, "mean_absolute_difference_in_changes_between_members_as_percent_of_their_mean_size": 16.7}}}]}